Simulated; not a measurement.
{"formula": "RaThSb2", "space_group": "R-3m", "property": "Bader charges", "method": {"name": "r²SCAN+rVV10, with Bader's analysis of the density", "program": "our DFT code", "known_error": "In our tests on over 100 crystals, our DFT code's and VASP's mean charges of an element differed by 0.01 e in the median, and by about 0.3 e at most, in perchlorates, where our DFT code's match a calculation with all the electrons."}, "notes": ["A Bader charge is not an oxidation state: in a salt it's usually smaller, and in an alloy it also counts how the atoms share the space.", "Our own script averages the atoms' charges, and gives any maximum of the density on a bond between two like atoms of a non-metal or metalloid to those atoms.", "The values leave out spin–orbit coupling.", "The remaining notes are on the crystal's structure and ground state.", "Nearly all the compounds of Ra from which the hull is built are copies of like elements' compounds, so a missing competing phase is likelier than usual.", "With spin–orbit coupling a gap in r²SCAN+rVV10 is usually too narrow, so it needn't be nearer the real one than the gap without."], "caution": "The crystal's structure or ground state is in some doubt; see the notes after the results.", "values": {"mean_charges_e": {"Ra": 1.33, "Th": 1.87, "Sb": -1.6}, "mean_basin_volumes_Å3": {"Ra": 34.3, "Th": 26.1, "Sb": 47.8}}, "structure": {"cell": {"a": 4.709, "c": 24.386}, "sites": [["Ra", "3a", 0, 0, 0], ["Th", "3b", 0, 0, 0.5], ["Sb", "6c", 0, 0, 0.2368]], "relaxed_in": "r²SCAN+rVV10", "starting_structure": "a guess, made by putting other elements into another crystal's structure, with its cell estimated from like compounds, by learned potentials and a fit to DFT's volumes"}, "ground_state": {"method": "r²SCAN+rVV10", "program": "our DFT code", "energy_above_hull_meV_per_atom": 0, "magnetic_order": "none"}, "notes_on_the_results": {"notes": ["The remaining notes are on the crystal's structure and ground state.", "In r²SCAN+rVV10, a gap as narrow as this crystal's is often half the real one, or less."]}, "run_times": {"this_property": ["Our DFT code, r²SCAN+rVV10 single point with Bader charges (4 atoms, 256 k-points): 32 s on 4 vCPUs (Intel Xeon)."]}}